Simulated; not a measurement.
{"subject": "Diffusion of Ni in place of Ru, with one Ru vacancy, along the Σ3 (111)[1-10] symmetric tilt boundary of RuAl (CsCl type)", "series": ["Vacancies, alone or with a guest, diffusing along the Σ3 (111)[1-10] symmetric tilt boundary of RuAl (CsCl type), in which the moving element changes", "Diffusion of Ni in place of Ru, with one Ru vacancy, along grain boundaries of RuAl (CsCl type), in which the boundary changes"], "method": "Plane-wave PAW r²SCAN, at a cutoff of 480 eV, with no spin–orbit coupling, zero-point energy, tunnelling or entropy. The periodic cell has 112 sites and one defect, 8.4 Å from its images. Its size is fixed, as are the atoms at its second boundary, 12.5 Å away. The perfect crystal's cell has 128 sites, and meshes that are about as dense. A learned potential proposed the defect's forms and the hops between them, some of several atoms at once, within about 4.5 Å of the boundary. An optimiser of ours then relaxed on r²SCAN's forces the forms that might be lowest, and the forms and saddles of the lowest routes, aiming at 0.03 eV/Å, on 6 k-points and with a Gaussian smearing of 0.25 eV. Hops in which atoms pass from site to site in a ring round the cell, or that take an antisite about half its width from the rest of the defect, were left out. Each relaxed hop was traced from end to end, in steps that move no atom by more than about 1 Å, so a short one may have no points but its ends and its top. No frequencies were calculated. Each energy is a single point on 39 k-points, with a search for lower electronic states, extrapolated from a smearing of 0.15 eV. There the program solves a few k-points and interpolates to the rest, and the search's trials take a coarser mesh. The other methods are such single points on r²SCAN's deciding structures, on 39 k-points, scaled to their own volume of RuAl: PBEsol (360 eV, lengths × 0.9975) and RPBE (360 eV, lengths × 1.0131). Lengths, charges and moments are r²SCAN's. A route is a chain of hops that carries Ni on without end, at least partly along the named direction, and its migration barrier is its highest point over that defect's lowest form. A guest and its vacancy or extra atom travel together, within about half the cell's width, so routes on which they part are left out. Of the host's atoms only Ru was sent from site to site, so forms and routes with antisites weren't sought, though any that turned up count. They could raise or lower the barrier. Each migration barrier counts from the lowest state in its own cell, so where the boundary binds the mover it can have a higher one than the crystal and still carry more.", "known_errors": "In random cases without a gap, a second search, twice as hard and on another potential, changed the easiest direction's value by 0.03 eV on average (2% of the mean value), and by over 0.1 eV in 4 of 32, and the other direction's by 0.02 eV on average (1% of the mean value), and by over 0.1 eV in 3 of 32. In tests, mostly of metals' grain boundaries, a new search in a cell of about twice the area changed the easiest direction's value by 0.15 eV on average (8% of the mean value), and by over 0.1 eV in 7 of 12, and the other direction's by 0.13 eV on average (6% of the mean value), and by over 0.1 eV in 3 of 11. One ordered boundary or interface at 0 K isn't a real one, which is more disordered and has many routes. ", "lab_check": "Too few measurements could be compared to pass or fail our migration barriers in conducting compounds. The mean error of r²SCAN was 1.56 eV for 3 loosely measured activation energies of guests in films of TiN (205% of their size, with all of ours too high). Such measurements disagree widely, and a film may have open gaps between its grains.", "clean_boundary": {"method": "r²SCAN", "crystal": "CsCl type", "sigma": 3, "disorientation_deg": 60.0, "energy_J_m2": 1.557, "excess_volume_A": 0.43, "roomiest_hole_radius_A": 2.08, "roomiest_hole_radius_in_the_bulk_A": 1.67, "repeat_in_coincidence_cells": 1, "found_by": "A search of 1,140 trials on interatomic potentials, ranked by the learned PET-MAD, varied the grains' slide, the boundary's number of atoms and its repeat, at the crystal's composition. r²SCAN relaxed the lowest candidates, and this is the lowest of those that ended soundly, or the simplest that ties with it."}, "in_the_perfect_crystal": [{"defect": "Ni in place of Ru, with one Ru vacancy", "searched": {"PET-MAD": {"starts": 20, "forms": 5, "paths": 7}, "r²SCAN": {"forms": 5, "paths": 4, "further_tops_looked_at": 1}}, "forms": [{"form": "A", "Ni": {"neighbours_A": {"Al": [2.59, 2.59, 2.59, 2.59, 2.59, 2.59, 2.59, 2.59], "Ru": [2.94, 2.95, 2.95, 2.95, 2.95, 2.96]}, "next_atom_beyond_those_A": 4.21, "Voronoi_volume_A3": 13.2, "from_the_nearest_Ru_site_A": 0.0, "Bader_charge_e": -1.06, "moment_muB": -0.0}, "emptiest_Ru_site_before_it_was_emptied": {"neighbours_A": {"Al": [2.58, 2.58, 2.58, 2.58, 2.58, 2.58, 2.58, 2.58], "Ru": [2.98, 2.98, 2.98, 2.98, 2.98, 2.98]}, "next_atom_beyond_those_A": 4.22, "Voronoi_volume_A3": 13.3}, "nearest_atom_to_that_site_now_A": 2.6, "Ni_to_that_A": 6.67, "over_the_lowest_form_eV": {"r²SCAN": 0.0}}, {"form": "B", "Ni": {"neighbours_A": {"Al": [2.57, 2.57, 2.57, 2.57, 2.62, 2.62, 2.62, 2.62], "Ru": [2.92, 2.92, 2.92, 2.92, 2.92]}, "next_atom_beyond_those_A": 4.18, "Voronoi_volume_A3": 13.5, "from_the_nearest_Ru_site_A": 0.06, "Bader_charge_e": -1.13, "moment_muB": -0.0}, "emptiest_Ru_site_before_it_was_emptied": {"neighbours_A": {"Al": [2.58, 2.58, 2.58, 2.58, 2.58, 2.58, 2.58, 2.58], "Ru": [2.98, 2.98, 2.98, 2.98, 2.98, 2.98]}, "next_atom_beyond_those_A": 4.22, "Voronoi_volume_A3": 13.3}, "nearest_atom_to_that_site_now_A": 2.59, "Ni_to_that_A": 3.04, "over_the_lowest_form_eV": {"r²SCAN": 0.0}}, {"form": "C", "Ni": {"neighbours_A": {"Al": [2.58, 2.58, 2.58, 2.58, 2.58, 2.59, 2.59, 2.59], "Ru": [2.95, 2.95, 2.95, 2.95, 2.95, 2.95]}, "next_atom_beyond_those_A": 4.21, "Voronoi_volume_A3": 13.2, "from_the_nearest_Ru_site_A": 0.01, "Bader_charge_e": -1.08, "moment_muB": -0.0}, "emptiest_Ru_site_before_it_was_emptied": {"neighbours_A": {"Al": [2.58, 2.58, 2.58, 2.58, 2.58, 2.58, 2.58, 2.58], "Ru": [2.98, 2.98, 2.98, 2.98, 2.98, 2.98]}, "next_atom_beyond_those_A": 4.22, "Voronoi_volume_A3": 13.3}, "nearest_atom_to_that_site_now_A": 2.6, "Ni_to_that_A": 5.17, "over_the_lowest_form_eV": {"r²SCAN": 0.01}}, {"form": "D", "Ni": {"neighbours_A": {"Al": [2.59, 2.59, 2.59, 2.59, 2.59, 2.59, 2.59, 2.59], "Ru": [2.94, 2.95, 2.95, 2.95, 2.95, 2.95]}, "next_atom_beyond_those_A": 4.21, "Voronoi_volume_A3": 13.2, "from_the_nearest_Ru_site_A": 0.0, "Bader_charge_e": -0.99, "moment_muB": 0.0}, "emptiest_Ru_site_before_it_was_emptied": {"neighbours_A": {"Al": [2.58, 2.58, 2.58, 2.58, 2.58, 2.58, 2.58, 2.58], "Ru": [2.98, 2.98, 2.98, 2.98, 2.98, 2.98]}, "next_atom_beyond_those_A": 4.22, "Voronoi_volume_A3": 13.3}, "nearest_atom_to_that_site_now_A": 2.59, "Ni_to_that_A": 5.97, "over_the_lowest_form_eV": {"r²SCAN": 0.03}}], "main_hops": [{"hop": 1, "between_forms": ["B", "B"], "atoms_that_move_A": [["Ni", 3.09]], "Ni_at_the_top": {"neighbours_A": {"Al": [2.33, 2.33, 2.33, 2.34]}, "next_atom_beyond_those_A": 3.28, "Voronoi_volume_A3": 17.4, "Bader_charge_e": -1.1, "moment_muB": -0.0}, "top_over_its_two_ends_eV": {"r²SCAN": [1.97, 1.97]}, "top_over_the_lowest_form_eV": {"r²SCAN": 1.98}}, {"hop": 2, "between_forms": ["one that isn't listed", "A"], "atoms_that_move_A": [["Ru", 2.97]], "Ru_at_the_top": {"neighbours_A": {"Al": [2.38, 2.38, 2.38, 2.39]}, "next_atom_beyond_those_A": 3.28, "Voronoi_volume_A3": 17.7, "Bader_charge_e": -1.57, "moment_muB": 0.0}, "top_over_the_lowest_form_eV": {"r²SCAN": 2.1}}, {"hop": 3, "between_forms": ["A", "D"], "atoms_that_move_A": [["Ru", 2.96]], "Ru_at_the_top": {"neighbours_A": {"Al": [2.38, 2.38, 2.38, 2.38]}, "next_atom_beyond_those_A": 3.28, "Voronoi_volume_A3": 17.7, "Bader_charge_e": -1.57, "moment_muB": 0.04}, "top_over_its_two_ends_eV": {"r²SCAN": [2.16, 2.12]}, "top_over_the_lowest_form_eV": {"r²SCAN": 2.16}}], "lowest_route_in_any_direction": {"hops_in_a_repeat": 11, "repeat_A": 2.98, "highest_hop": 3, "migration_barrier_eV": {"r²SCAN": 2.16, "PBEsol": 2.25, "RPBE": 2.01}}}], "at_the_boundary": [{"defect": "Ni in place of Ru, with one Ru vacancy", "searched": {"PET-MAD": {"starts": 50, "forms": 28, "paths": 315}, "r²SCAN": {"forms": 6, "paths": 5, "further_tops_looked_at": 13}}, "forms": [{"form": "A", "Ni": {"height_A": 1.2, "neighbours_A": {"Al": [2.45, 2.49, 2.49, 2.49, 2.62, 2.62, 2.62], "Ru": [2.81, 2.81, 2.81]}, "next_atom_beyond_those_A": 3.93, "Voronoi_volume_A3": 14.7, "from_the_nearest_Ru_site_A": 0.04, "Bader_charge_e": -1.53, "moment_muB": -0.0}, "emptiest_Ru_site_before_it_was_emptied": {"height_A": 1.16, "neighbours_A": {"Ru": [2.32, 2.83, 2.83, 2.83], "Al": [2.56, 2.56, 2.56, 2.6, 2.7, 2.7, 2.7]}, "next_atom_beyond_those_A": 3.96, "Voronoi_volume_A3": 13.6}, "nearest_atom_to_that_site_now_A": 2.36, "Ni_to_that_A": 2.36, "over_the_lowest_form_eV": {"r²SCAN": 0.0}}, {"form": "B", "Ni": {"height_A": 1.21, "neighbours_A": {"Ru": [2.35, 2.79, 2.79, 2.79], "Al": [2.46, 2.53, 2.53, 2.54, 2.6, 2.61, 2.61]}, "next_atom_beyond_those_A": 3.93, "Voronoi_volume_A3": 12.7, "from_the_nearest_Ru_site_A": 0.05, "Bader_charge_e": -1.27, "moment_muB": 0.0}, "emptiest_Ru_site_before_it_was_emptied": {"height_A": 1.16, "neighbours_A": {"Ru": [2.32, 2.83, 2.83, 2.83], "Al": [2.56, 2.56, 2.56, 2.6, 2.7, 2.7, 2.7]}, "next_atom_beyond_those_A": 3.96, "Voronoi_volume_A3": 13.6}, "nearest_atom_to_that_site_now_A": 1.63, "Ni_to_that_A": 4.84, "over_the_lowest_form_eV": {"r²SCAN": 0.26}}, {"form": "C", "Ni": {"height_A": 0.09, "neighbours_A": {"Al": [2.18, 2.24, 2.42, 2.46, 2.58], "Ru": [2.5, 2.66, 2.67, 2.69]}, "next_atom_beyond_those_A": 3.37, "Voronoi_volume_A3": 12.6, "from_the_nearest_Ru_site_A": 2.51, "Bader_charge_e": -1.36, "moment_muB": 0.0}, "emptiest_Ru_site_before_it_was_emptied": {"height_A": 1.16, "neighbours_A": {"Ru": [2.32, 2.83, 2.83, 2.83], "Al": [2.56, 2.56, 2.56, 2.6, 2.7, 2.7, 2.7]}, "next_atom_beyond_those_A": 3.96, "Voronoi_volume_A3": 13.6}, "nearest_atom_to_that_site_now_A": 2.02, "Ni_to_that_A": 2.86, "over_the_lowest_form_eV": {"r²SCAN": 2.01}}], "main_hops": [{"hop": 1, "between_forms": ["C", "B"], "atoms_that_move_A": [["Ni", 2.89]], "Ni_at_the_top": {"height_A": 0.59, "neighbours_A": {"Al": [2.16, 2.35, 2.36, 2.58], "Ru": [2.31]}, "next_atom_beyond_those_A": 2.87, "Voronoi_volume_A3": 14.2, "Bader_charge_e": -1.34, "moment_muB": 0.0}, "top_over_its_two_ends_eV": {"r²SCAN": [0.34, 2.09]}, "top_over_the_lowest_form_eV": {"r²SCAN": 2.35}}], "lowest_route_along_[1-10]": {"hops_in_a_repeat": 8, "repeat_A": {"[1-10]": 2.11, "[11-2]": 3.65}, "highest_hop": 1, "migration_barrier_eV": {"r²SCAN": 2.35, "PBEsol": 2.27, "RPBE": 2.12}}, "lowest_route_along_[11-2]": {"hops_in_a_repeat": 8, "repeat_A": {"[1-10]": 2.11, "[11-2]": 3.65}, "highest_hop": 1, "migration_barrier_eV": {"r²SCAN": 2.35, "PBEsol": 2.27, "RPBE": 2.12}}}], "result": {"in the perfect crystal": {"migration_barrier_eV": {"r²SCAN": 2.16, "PBEsol": 2.25, "RPBE": 2.01}}, "along [1-10]": {"migration_barrier_eV": {"r²SCAN": 2.35, "PBEsol": 2.27, "RPBE": 2.12}}, "along [11-2]": {"migration_barrier_eV": {"r²SCAN": 2.35, "PBEsol": 2.27, "RPBE": 2.12}}, "easiest_top_over_the_lowest_state_in_the_perfect_crystal_eV": {"r²SCAN": 1.57, "PBEsol": 1.35, "RPBE": 1.36}, "easiest_direction_less_the_perfect_crystal_eV": {"r²SCAN": 0.19, "PBEsol": 0.02, "RPBE": 0.11}, "with_the_segregation_energy_counted": {"about": "That difference plus the segregation energy is the change in the activation energy of the flux that this defect carries, while it's dilute and in equilibrium with the perfect crystal. A strongly bound one soon fills its sites, and then gains less. Another defect may carry more.", "easiest_direction_less_the_perfect_crystal_eV": {"r²SCAN": -0.59, "PBEsol": -0.91, "RPBE": -0.65}, "agreement": "The methods agree on the sign. In r²SCAN, PBEsol and RPBE that flux has a lower activation energy along the boundary. They span 0.32 eV, or 35% of the largest."}, "log10_rates": {"about": "The common logarithm of (kT/h) exp(−E/kT), per second, with that migration barrier as E. The prefactor is assumed, and entropies and correlation are left out, so it may be off by a few powers of ten. It's for a defect that is already there.", "at_100_C": {"easiest direction": {"r²SCAN": -18.8, "PBEsol": -17.8, "RPBE": -15.7, "spread": 3.1}, "perfect crystal": {"r²SCAN": -16.3, "PBEsol": -17.5, "RPBE": -14.3, "spread": 3.2}}, "at_400_C": {"easiest direction": {"r²SCAN": -4.4, "PBEsol": -3.8, "RPBE": -2.7, "spread": 1.7}, "perfect crystal": {"r²SCAN": -3.0, "PBEsol": -3.7, "RPBE": -1.9, "spread": 1.8}}}}, "structures": {"of": "Ni in place of Ru, with one Ru vacancy, at the boundary, relaxed in r²SCAN", "cell_A": [[8.4373, 0.0, 0.0], [4.2186, 7.3069, 0.0], [0.0, 0.0, 24.9677]], "boundary_at_z_A": 12.48, "symbols": "Al Al Al Al Al Al Al Al Al Al Al Al Ru Ru Ru Ru Ru Ru Ru Ru Al Al Al Al Al Al Al Al Al Al Al Al Al Al Al Al Al Al Al Al Al Al Al Al Al Al Al Al Al Al Al Al Al Al Al Al Al Al Al Al Al Al Al Al Ru Ru Ru Ru Ru Ru Ru Ru Ru Ru Ru Ru Ru Ru Ru Ru Ru Ru Ru Ru Ru Ru Ru Ru Ru Ru Ru Ru Ru Ru Ru Ru Ru Ru Ru Ru Ru Ru Ru Ru Ru Ru Ru Ru Ru Ru Ni", "lowest_form_A": [[4.22, 1.22, 0.0], [2.11, 2.44, 1.96], [2.11, 2.44, 23.01], [6.33, 4.87, 0.0], [4.22, 6.09, 1.96], [4.22, 6.09, 23.01], [8.44, 1.22, 0.0], [6.33, 2.44, 1.96], [6.33, 2.44, 23.01], [10.55, 4.87, 0.0], [8.44, 6.09, 1.96], [8.44, 6.09, 23.01], [2.11, 0.0, 1.16], [2.11, 0.0, 23.81], [4.22, 3.65, 1.16], [4.22, 3.65, 23.81], [6.33, 0.0, 1.16], [6.33, 0.0, 23.81], [8.44, 3.65, 1.16], [8.44, 3.65, 23.81], [2.11, -0.0, 3.77], [4.22, 1.22, 5.39], [2.11, 2.43, 7.14], [2.11, 0.0, 8.84], [4.18, 1.19, 10.58], [2.11, 2.33, 12.48], [4.17, 1.19, 14.42], [2.11, 0.0, 16.05], [2.11, 2.43, 17.83], [4.22, 1.22, 19.58], [2.11, -0.0, 21.19], [4.22, 3.65, 3.76], [6.33, 4.87, 5.39], [4.22, 6.09, 7.14], [4.22, 3.65, 8.74], [6.33, 4.92, 10.58], [4.31, 6.14, 12.48], [6.33, 4.93, 14.42], [4.23, 3.65, 16.23], [4.22, 6.09, 17.83], [6.33, 4.87, 19.58], [4.22, 3.65, 21.21], [6.33, 0.0, 3.76], [8.44, 1.22, 5.39], [6.33, 2.44, 7.15], [6.33, 0.0, 8.74], [8.48, 1.19, 10.58], [6.33, 2.44, 12.49], [8.48, 1.19, 14.42], [6.33, 0.02, 16.23], [6.33, 2.44, 17.82], [8.44, 1.22, 19.58], [6.33, 0.0, 21.21], [8.44, 3.65, 3.76], [10.55, 4.87, 5.38], [8.43, 6.09, 7.14], [8.43, 3.65, 8.74], [10.55, 4.87, 10.54], [8.35, 6.14, 12.48], [10.55, 4.87, 14.42], [8.43, 3.65, 16.23], [8.43, 6.09, 17.83], [10.55, 4.87, 19.6], [8.44, 3.65, 21.21], [4.22, 1.22, 2.62], [2.11, 2.43, 4.5], [2.11, 0.0, 6.28], [4.21, 1.21, 8.04], [2.11, 2.45, 9.91], [2.11, 2.46, 15.06], [4.2, 1.21, 16.93], [2.11, 0.0, 18.67], [2.11, 2.43, 20.47], [4.22, 1.22, 22.35], [6.33, 4.87, 2.62], [4.22, 6.09, 4.5], [4.22, 3.65, 6.26], [6.33, 4.88, 8.04], [4.21, 6.08, 9.91], [4.23, 3.65, 11.34], [4.23, 3.65, 13.64], [4.2, 6.08, 15.06], [6.33, 4.89, 16.93], [4.22, 3.65, 18.71], [4.22, 6.09, 20.47], [6.33, 4.87, 22.35], [8.44, 1.22, 2.62], [6.33, 2.43, 4.5], [6.33, 0.0, 6.26], [8.45, 1.21, 8.04], [6.33, 2.44, 9.92], [6.33, 0.01, 11.34], [6.33, 0.01, 13.64], [6.33, 2.44, 15.07], [8.46, 1.21, 16.93], [6.33, -0.0, 18.71], [6.33, 2.44, 20.46], [8.44, 1.22, 22.35], [10.55, 4.87, 2.62], [8.44, 6.09, 4.5], [8.44, 3.65, 6.26], [10.55, 4.87, 8.0], [8.45, 6.08, 9.91], [8.43, 3.65, 11.34], [8.43, 3.65, 13.64], [8.46, 6.08, 15.06], [10.55, 4.87, 16.98], [8.44, 3.65, 18.71], [8.44, 6.09, 20.47], [10.55, 4.87, 22.35], [2.11, 0.0, 11.29]], "top_of_the_easiest_route_A": [[4.22, 1.22, 0.0], [2.11, 2.44, 1.96], [2.11, 2.44, 23.01], [6.33, 4.87, 0.0], [4.22, 6.09, 1.96], [4.22, 6.09, 23.01], [8.44, 1.22, 0.0], [6.33, 2.44, 1.96], [6.33, 2.44, 23.01], [10.55, 4.87, 0.0], [8.44, 6.09, 1.96], [8.44, 6.09, 23.01], [2.11, 0.0, 1.16], [2.11, 0.0, 23.81], [4.22, 3.65, 1.16], [4.22, 3.65, 23.81], [6.33, 0.0, 1.16], [6.33, 0.0, 23.81], [8.44, 3.65, 1.16], [8.44, 3.65, 23.81], [2.15, 0.02, 3.79], [4.27, 1.25, 5.41], [2.2, 2.48, 7.16], [2.22, 0.08, 8.92], [4.22, 1.34, 10.66], [2.05, 2.38, 12.5], [4.02, 1.15, 14.34], [2.02, -0.06, 16.08], [2.03, 2.39, 17.83], [4.16, 1.19, 19.57], [2.07, -0.02, 21.19], [4.26, 3.67, 3.78], [6.38, 4.9, 5.32], [4.28, 6.14, 7.15], [4.33, 3.7, 8.91], [6.63, 5.1, 10.22], [4.19, 6.24, 12.56], [6.19, 4.9, 14.32], [4.13, 3.59, 16.12], [4.14, 6.05, 17.83], [6.27, 4.84, 19.57], [4.18, 3.63, 21.19], [6.37, 0.02, 3.75], [8.51, 1.25, 5.39], [6.41, 2.46, 7.15], [6.47, 0.07, 8.73], [8.56, 1.21, 10.6], [6.37, 2.31, 12.55], [8.36, 1.15, 14.44], [6.23, -0.03, 16.24], [6.24, 2.4, 17.81], [8.38, 1.19, 19.59], [6.29, -0.02, 21.21], [8.48, 3.67, 3.76], [10.61, 4.89, 5.4], [8.55, 6.14, 7.14], [8.54, 3.72, 8.74], [10.7, 4.85, 10.62], [8.44, 6.07, 12.46], [10.48, 4.8, 14.41], [8.32, 3.6, 16.24], [8.35, 6.05, 17.82], [10.49, 4.84, 19.59], [8.39, 3.63, 21.21], [4.23, 1.23, 2.63], [2.16, 2.46, 4.51], [2.18, 0.03, 6.31], [4.3, 1.28, 8.08], [2.16, 2.49, 9.91], [2.18, -0.04, 11.61], [1.95, 2.39, 15.12], [4.11, 1.17, 16.91], [2.04, -0.04, 18.67], [2.06, 2.41, 20.46], [4.2, 1.21, 22.34], [6.34, 4.88, 2.62], [4.26, 6.11, 4.5], [4.3, 3.69, 6.3], [6.4, 4.93, 7.89], [4.33, 6.09, 9.9], [4.1, 3.57, 13.55], [4.09, 6.04, 15.14], [6.23, 4.85, 16.91], [4.15, 3.62, 18.68], [4.17, 6.06, 20.46], [6.31, 4.86, 22.34], [8.46, 1.23, 2.63], [6.38, 2.45, 4.51], [6.4, 0.04, 6.25], [8.54, 1.26, 8.03], [6.44, 2.51, 9.93], [6.38, 0.04, 11.33], [6.23, -0.04, 13.66], [6.21, 2.37, 15.11], [8.36, 1.16, 16.96], [6.26, -0.04, 18.72], [6.28, 2.41, 20.46], [8.42, 1.21, 22.34], [10.56, 4.88, 2.63], [8.49, 6.12, 4.51], [8.5, 3.68, 6.26], [10.66, 4.89, 8.04], [8.7, 6.2, 9.83], [8.44, 3.71, 11.34], [8.34, 3.62, 13.66], [8.36, 6.02, 15.06], [10.46, 4.82, 16.97], [8.37, 3.62, 18.72], [8.39, 6.06, 20.46], [10.53, 4.86, 22.34], [1.26, -2.92, 11.89]]}, "run_times": ["search for forms and paths on the learned potential PET-MAD (111 atoms): 630 s on 16 vCPUs (AMD EPYC).", "r²SCAN relaxations of forms, paths and saddles in the DFT code, 12 runs (111 atoms): 15 to 99 s each on one H100.", "force constants on the learned potential PET-MAD, from which DFT's optimiser starts, 7 runs (111 atoms): 28 to 66 s each on 8 vCPUs (AMD EPYC, Intel Xeon).", "search for forms and paths on the learned potential PET-MAD, 13 runs (111 to 127 atoms): 2 to 871 s each on 8 vCPUs (AMD EPYC, Intel Xeon).", "r²SCAN single point, with a search for lower electronic states, in the DFT code, 12 runs (111 to 128 atoms): 24 to 54 s each on one H100.", "PBEsol stresses of the perfect crystal, for its lattice, in the DFT code (2 atoms): 5 s on 16 vCPUs (AMD EPYC).", "PBEsol single point, with a search for lower electronic states, in the DFT code, 6 runs (111 to 127 atoms): 17 to 19 s each on one H100.", "RPBE stresses of the perfect crystal, for its lattice, in the DFT code (2 atoms): 5 s on 16 vCPUs (AMD EPYC).", "RPBE single point, with a search for lower electronic states, in the DFT code, 6 runs (111 to 127 atoms): 18 to 20 s each on one H100.", "r²SCAN single point, with a search for lower electronic states, in the DFT code (112 atoms): 632 s on 8 vCPUs (AMD EPYC 9755).", "PBEsol single point, with a search for lower electronic states, in the DFT code (112 atoms): 267 s on 8 vCPUs (AMD EPYC).", "RPBE single point, with a search for lower electronic states, in the DFT code (112 atoms): 218 s on 8 vCPUs (AMD EPYC).", "r²SCAN relaxations of forms, paths and saddles in the DFT code, 8 runs (127 atoms): 499 to 1,236 s each on 8 vCPUs (AMD EPYC 9755).", "PBEsol single point, with a search for lower electronic states, in the DFT code (128 atoms): 17 s on one H200.", "RPBE single point, with a search for lower electronic states, in the DFT code (128 atoms): 17 s on one H200."]}